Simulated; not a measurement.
{"formula": "V4NiGa", "space_group": "Cmmm", "property": "Bader charges", "method": {"name": "r²SCAN, with Bader's analysis of the density", "program": "our DFT code", "known_error": "In our tests on over 100 crystals, our DFT code's and VASP's mean charges of an element differed by 0.01 e in the median, and by about 0.3 e at most, in perchlorates, where our DFT code's match a calculation with all the electrons."}, "notes": ["Sites are numbered by element in the order of the structure's list, and are given only where an element's atoms differ by 0.05 e or more.", "A Bader charge is not an oxidation state: in a salt it's usually smaller, and in an alloy it also counts how the atoms share the space.", "Our own script averages the atoms' charges, and gives any maximum of the density on a bond between two like atoms of a non-metal or metalloid to those atoms.", "Electrons between the atoms, as in an electride, count as an atom's unless the density has a maximum there."], "structure": {"cell": {"a": 3.917, "b": 12.491, "c": 3.137}, "sites": [["V", "4i", 0, 0.3293, 0], ["V", "4j", 0, 0.1636, 0.5], ["Ni", "2a", 0, 0, 0], ["Ga", "2c", 0.5, 0, 0.5]], "relaxed_in": "r²SCAN", "starting_structure": "a guess, made by putting other elements into another crystal's structure, and relaxing or resizing it with learned potentials"}, "values": {"mean_charges_e": {"V": 0.32, "Ni": -0.86, "Ga": -0.43}, "charges_of_unlike_sites_e": {"V1": 0.27, "V2": 0.37}, "mean_basin_volumes_Å3": {"V": 11.9, "Ni": 14.3, "Ga": 14.8}}, "ground_state": {"method": "r²SCAN", "program": "our DFT code", "energy_above_hull_meV_per_atom": 10, "magnetic_order": "none"}, "run_times": {"this_property": ["Our DFT code, r²SCAN single point with Bader charges (6 atoms, 1,188 k-points): 32 s on 4 vCPUs (AMD EPYC)."]}}